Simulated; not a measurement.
{"formula": "K2AgS8O26", "space_group": "P-1", "property": "magnetic ground state among collinear orders", "method": {"name": "r²SCAN", "program": "dft", "known_error": "On insulators without a U in our tests, it told rightly whether a magnet has a net moment or is an antiferromagnet in 124 of 135, missed measured ordered moments by 0.4 μB on average, and gave an order to 9 of 22 that really have none. Its competing phases and elements may have used any of our builds. Put on one zero, their energies agreed within 0.13 meV per atom in nine of ten, but about one magnetic run in fifty ended in another state."}, "notes": ["The moments are spins alone, and a site's is that within a sphere whose radius is about 0.4 of its atom's shortest bond.", "A label such as O3 counts that element's sites, in the structure's order."], "caution": "Some of these results are doubtful; see the notes after them.", "structure": {"cell": {"a": 7.345, "b": 8.853, "c": 9.082, "alpha": 78.74, "beta": 89.98, "gamma": 72.09}, "sites": [["K", "2i", 0.3744, 0.7275, 0.6482], ["Ag", "1a", 0, 0, 0], ["S", "2i", 0.1218, 0.6794, 0.2875], ["S", "2i", 0.1718, 0.1816, 0.2063], ["S", "2i", 0.2918, 0.212, 0.691], ["S", "2i", 0.3851, 0.3017, 0.9668], ["O", "2i", 0.0252, 0.7455, 0.7713], ["O", "2i", 0.0999, 0.3535, 0.6717], ["O", "2i", 0.0885, 0.7527, 0.1263], ["O", "2i", 0.1401, 0.7827, 0.3853], ["O", "2i", 0.2027, 0.3308, 0.0586], ["O", "2i", 0.2128, 0.0393, 0.1357], ["O", "2i", 0.2426, 0.515, 0.317], ["O", "2i", 0.2644, 0.0648, 0.6733], ["O", "2i", 0.3148, 0.1627, 0.3203], ["O", "2i", 0.3716, 0.4502, 0.8676], ["O", "2i", 0.35, 0.1744, 0.8712], ["O", "2i", 0.4289, 0.2747, 0.6134], ["O", "2i", 0.4474, 0.7884, 0.9387]], "relaxed_in": "r²SCAN", "starting_structure": "a guess, made by putting other elements into another crystal's structure, and relaxing or resizing it with learned potentials"}, "values": {"magnetic_order": "ferromagnetic", "kind_of_order_is_decided_in_this_method": false, "net_moment_μB_per_formula_unit": 1.0, "magnetisation_T": 0.021, "site_moments_μB": {"Ag": 0.47, "O3": 0.07, "O6": 0.08}}, "ground_state": {"method": "r²SCAN", "program": "dft", "energy_above_hull_meV_per_atom": 0}, "notes_on_the_results": {"notes": ["The crystal's relaxation moved far from the starting structure.", "The magnetic order is undecided, since the lowest states are too close to rank with confidence. One of them has opposed spins and no net moment, and the values are for another. The spins lie 7.3 Å or more apart and hardly couple, so they would be paramagnetic at all but the lowest temperatures.", "This is the lowest state found from nine collinear starts. With the full k-points, and relaxed only where that promised a gain, the best other state, in which the share of Ag–Ag pairs that are opposed is all at 7.35 Å, all at 8.85 Å and all at 9.08 Å, lies within 0.1 meV per Ag of it.", "Without a U, the gap in r²SCAN of a compound with moments on an open d shell can be several times too narrow."]}}